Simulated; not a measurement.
{"formula": "FrLiSnF6", "space_group": "P312", "property": "Bader charges", "method": {"name": "r²SCAN, with Bader's analysis of the density", "program": "our DFT code", "known_error": "In our tests on over 100 crystals, our DFT code's and VASP's mean charges of an element differed by 0.01 e in the median, and by about 0.3 e at most, in perchlorates, where our DFT code's match a calculation with all the electrons."}, "notes": ["A Bader charge is not an oxidation state: in a salt it's usually smaller, and in an alloy it also counts how the atoms share the space.", "Our own script averages the atoms' charges, and gives any maximum of the density on a bond between two like atoms of a non-metal or metalloid to those atoms.", "The values leave out spin–orbit coupling.", "The remaining notes are on the crystal's structure and ground state.", "Nearly all the compounds of Fr from which the hull is built are copies of like elements' compounds, so a missing competing phase is likelier than usual.", "The gap of a halide in r²SCAN is typically 25 to 35% too narrow, by our tests.", "With spin–orbit coupling a gap in r²SCAN is usually too narrow, so it needn't be nearer the real one than the gap without."], "values": {"mean_charges_e": {"Fr": 0.97, "Li": 0.92, "Sn": 2.82, "F": -0.79}, "mean_basin_volumes_Å3": {"Fr": 41.8, "Li": 3.0, "Sn": 9.4, "F": 16.9}}, "structure": {"cell": {"a": 5.381, "c": 6.751}, "sites": [["Fr", "1a", 0, 0, 0], ["Li", "1d", "1/3", "2/3", 0.5], ["Sn", "1f", "2/3", "1/3", 0.5], ["F", "6l", 0.3888, 0.0107, 0.6661]], "relaxed_in": "r²SCAN", "starting_structure": "a guess, made by putting other elements into another crystal's structure, with its cell estimated from like compounds, by learned potentials and a fit to DFT's volumes"}, "ground_state": {"method": "r²SCAN", "program": "our DFT code", "energy_above_hull_meV_per_atom": 30, "magnetic_order": "none"}, "notes_on_the_results": {"notes": ["The basins leave out 8% of the cell, where the density is under 0.001 electrons per bohr³."]}, "run_times": {"this_property": ["Our DFT code, r²SCAN single point with Bader charges (9 atoms, 294 k-points): 31 s on 4 vCPUs (Intel Xeon)."]}}